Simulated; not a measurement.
{"material": "I4/mmm Hf₃Te₂(001) on P-3m1 AgScSe₂(10-12)", "family": "metals on semiconductors and insulators", "design": {"substrate": "AgScSe2", "film": "Hf3Te2", "fit": 1}, "method": "One abrupt interface between two stoichiometric slabs in vacuum, at 0 K, with the film strained to the substrate. Indices are on the axes of each space group's standard setting. Each crystal was relaxed beforehand in r²SCAN+rVV10 in VASP. The learned potential PET-MAD ranked its faces and endings, and with D3 chose the arrangement, and but for magnetic metals and some other magnets set the film's thinning and inner displacements and each slab's far face, which DFT holds as they are. r²SCAN+rVV10 in our DFT code (PAW, 480 eV, dipole correction) relaxed up to 6 Å on each side of the interface, and the same atoms of each slab alone, for up to three pairs of endings. The values are those of the pair with the highest work of separation less the cost of its two cuts, which is the potential's less what the bare slabs gain in DFT. Band edges are those of the unstrained bulk crystals in HSE06, plus any spin–orbit shift from r²SCAN in VASP, lined up by the atoms' potentials in each slab's middle, and followed to the interface along any field there.", "check_against_measurements": {"summary": "The barriers were compared with published measurements on 249 pairs, whatever face was measured and with a pair's two barriers related by its measured gap, and were 0.45 eV off for electrons and 0.53 for holes (root mean square), with the largest misses on wide gaps. Their differences between two substrates under one metal beat predicting none, though for electrons only narrowly without the gaps of over 5 eV, but those between two metals on one substrate didn't: they were 0.44 eV off against 0.38, though 70% of those measured at 0.2 eV or more had the right sign. The works were compared with those of 62 pairs, mostly from liquid drops on ceramics or glass and then raised by 28% (the median by which the solid metals' calculated surface energies exceed their liquids' measured surface tensions), and were 0.76 J/m² too high on average, most of all on nitrides, SiC and diamond, and their differences were worse than predicting none (1.04 against 0.54 J/m²). The dipole is unchecked. Where two metals' barriers were calculated to differ by 0.65 eV or more, the measured difference was typically a third of that, so a ranking of metals is the calculation's, and may not hold in real contacts. The 25 electron barriers that were calculated at 0.6 eV or less, with 1.5 eV or more for holes, were 0.5 eV too low on average. About a fifth of the library was added after this comparison: most of its magnets, ordered alloys and semimetals, every crystal of over 24 atoms, and those with Pr, Nd or a noble gas. Eleven electron barriers with those metals, seven of them Cr's, were then 0.77 eV off, or 0.43 without Cr on BN, which was 2.2 eV too low. Three more were stopped unfinished.", "properties": {"electron barrier": {"bar": "missed, with an error in a change of substrate of 0.63 eV, against a bar of 0.40 and 1.31 for predicting no change", "least_change_taken_as_resolved": "0.65 eV"}, "hole barrier": {"bar": "missed, with an error in a change of substrate of 0.80 eV, against a bar of 0.40 and 1.71 for predicting no change", "least_change_taken_as_resolved": "0.8 eV"}}, "failed": {"a barrier's change between two metals on one substrate": "an error of 0.44 eV, against a bar of 0.40 and 0.38 for predicting no change", "work of separation": "an error in a change of 1.04 J/m², against a bar of 0.45 and 0.54 for predicting no change"}}, "warnings": ["Nothing tests how far the two crystals would react in time, or whether this interface could be grown. Other faces, endings or oxygen contents can give very different values."], "caution": "Some of these results are doubtful; see the notes after them.", "substrate": {"formula": "AgScSe2", "space_group": "P-3m1", "lattice_lengths_A": [3.885, 3.885, 6.591], "face": "(10-12)", "cells_in_the_ending": 1, "outer_planes_before_relaxing": "Se, AgSc at 0.3 Å, Se at 0.6 Å, Se at 2.4 Å", "on_the_relaxed_bare_face": "each element's outermost atom lies at a depth of 0.0 Å for Se, 0.4 Å for Sc and 0.7 Å for Ag", "hse06_gap_eV": 1.35, "r2scan_rvv10_gap_without_spin_orbit_coupling_eV": 0.91, "spin_orbit_coupling_included": true, "bare_ionisation_energy_eV": 5.48, "bare_electron_affinity_eV": 4.13}, "film": {"formula": "Hf3Te2", "space_group": "I4/mmm", "lattice_lengths_A": [3.68, 3.68, 18.276], "face": "(001)", "cells_in_the_ending": 1, "outer_planes_before_relaxing": "Te, Hf at 1.3 Å", "on_the_relaxed_bare_face": "each element's outermost atom lies at a depth of 0.0 Å for Te and 1.3 Å for Hf", "note": "The lattice lengths are the unstrained crystal's, and the bare levels the strained film's.", "bare_work_function_eV": 4.09}, "fit": "8 cells of Hf₃Te₂(001) on 3 of AgScSe₂(10-12), with [110] along [4-2-2-3], in 109.8 Å² and 200 atoms; the film is strained by +5.0% and −3.5% in the plane and +0.1% along its normal", "values": {"electron_barrier_eV": 0.76, "hole_barrier_eV": 0.59, "work_of_separation_J_per_m2": 0.34, "shortest_distance_across_A": 3.2, "interface_dipole_eV": -0.79}, "standard_errors": {}, "definitions": {"electron_barrier_eV": "The substrate's conduction edge less the Fermi level.", "hole_barrier_eV": "The Fermi level less the substrate's valence edge.", "work_of_separation_J_per_m2": "The energy to part the interface into two relaxed slabs, with the film still strained.", "shortest_distance_across_A": "The shortest distance between an atom of the substrate and one of the film.", "interface_dipole_eV": "How far joining raises the film's levels against the substrate's, from where a common vacuum level puts them."}, "search": ["the learned potential PET-MAD, with D3's dispersion, relaxed 32 placings, and has a work of separation of 0.41 J/m² for this one", "AgScSe₂ ends, before relaxing and in one cell of its face, in Se, AgSc at 0.3 Å, Se at 0.6 Å, Se at 2.4 Å", "Hf₃Te₂ ends, before relaxing and in one cell of its face, in Te, Hf at 1.3 Å"], "other_endings": [], "bonding": "shortest distance across 3.20 Å (Te–Ag, the film's atom first); contacts within 1.17 times their covalent radii and 0.7 Å of both atoms' shortest: Te–Ag 1.8 per nm² at 3.20 Å, Te–Sc 1.8 per nm² at 3.37–3.42 Å", "structure": {"cell_A": [[3.885, 9.419, 0.0], [-11.655, 0.0, 0.0], [0.0, 0.0, 53.76]], "symbols": "Se Ag Sc Se Se Ag Sc Se Se Ag Sc Se Se Ag Sc Se Se Ag Sc Se Se Ag Sc Se Se Ag Sc Se Se Ag Sc Se Se Ag Sc Se Se Ag Sc Se Se Ag Sc Se Se Ag Sc Se Se Ag Sc Se Se Ag Sc Se Se Ag Sc Se Se Ag Sc Se Se Ag Sc Se Se Ag Sc Se Se Ag Sc Se Se Ag Sc Se Se Ag Sc Se Se Ag Sc Se Se Ag Sc Se Se Ag Sc Se Se Ag Sc Se Se Ag Sc Se Se Ag Sc Se Se Ag Sc Se Se Ag Sc Se Se Ag Sc Se Te Hf Hf Hf Te Te Hf Hf Hf Te Te Hf Hf Hf Te Te Hf Hf Hf Te Te Hf Hf Hf Te Te Hf Hf Hf Te Te Hf Hf Hf Te Te Hf Hf Hf Te Te Hf Hf Hf Te Te Hf Hf Hf Te Te Hf Hf Hf Te Te Hf Hf Hf Te Te Hf Hf Hf Te Te Hf Hf Hf Te Te Hf Hf Hf Te Te Hf Hf Hf Te", "substrate_atoms": 120, "positions_from_the_learned_potential_A": [[-5.83, 3.78, 6.98], [-5.83, 6.94, 7.66], [-7.77, 1.99, 7.44], [-5.83, 0.11, 7.33], [-7.77, 6.16, 9.36], [-7.78, 9.02, 9.48], [-5.83, 4.29, 9.59], [-7.77, 2.42, 10.0], [-5.83, 8.6, 11.68], [-5.83, 2.01, 11.99], [-7.77, 6.72, 11.99], [-5.83, 4.85, 12.31], [-3.89, 1.58, 14.04], [-7.77, 4.42, 14.35], [-5.83, 9.13, 14.35], [-7.77, 7.25, 14.66], [-5.83, 3.99, 16.39], [-5.83, 6.82, 16.7], [-7.77, 2.11, 16.7], [-5.83, 0.23, 17.02], [-3.89, 6.39, 18.74], [-7.77, 9.22, 19.06], [-5.83, 4.51, 19.06], [-7.77, 2.64, 19.37], [-5.83, 8.8, 21.1], [-5.83, 2.21, 21.41], [-7.77, 6.92, 21.41], [-5.83, 5.04, 21.73], [-3.89, 1.78, 23.45], [-7.77, 4.61, 23.77], [-5.83, 9.32, 23.77], [-7.77, 7.46, 24.09], [-5.83, 4.21, 25.75], [-5.86, 7.05, 26.23], [-7.77, 2.34, 26.13], [-5.85, 0.46, 26.44], [-3.9, 6.67, 28.24], [-3.95, 9.36, 28.46], [-5.83, 4.78, 28.32], [-7.71, 2.89, 28.75], [-1.94, 3.78, 6.98], [-1.95, 6.94, 7.66], [-3.89, 1.99, 7.44], [-1.94, 0.11, 7.33], [-3.89, 6.16, 9.36], [-3.89, 9.02, 9.48], [-1.94, 4.29, 9.59], [-3.88, 2.42, 10.0], [-1.94, 8.6, 11.68], [-1.94, 2.01, 11.99], [-3.89, 6.72, 11.99], [-1.94, 4.85, 12.31], [-0.0, 1.58, 14.04], [-3.89, 4.42, 14.35], [-1.94, 9.13, 14.35], [-3.89, 7.25, 14.66], [-1.94, 3.99, 16.39], [-1.94, 6.82, 16.7], [-3.89, 2.11, 16.7], [-1.94, 0.23, 17.02], [-0.0, 6.39, 18.74], [-3.89, 9.22, 19.06], [-1.94, 4.51, 19.06], [-3.89, 2.64, 19.37], [-1.94, 8.8, 21.1], [-1.94, 2.21, 21.41], [-3.89, 6.92, 21.41], [-1.94, 5.04, 21.73], [-0.0, 1.78, 23.45], [-3.89, 4.61, 23.77], [-1.94, 9.32, 23.77], [-3.89, 7.47, 24.07], [-1.94, 4.2, 25.74], [-1.96, 7.01, 26.21], [-3.9, 2.33, 26.13], [-1.93, 0.46, 26.43], [-0.02, 6.45, 28.4], [-0.0, 8.99, 27.99], [-1.98, 4.69, 28.3], [-3.9, 2.97, 28.71], [-9.71, 3.78, 6.98], [1.94, 6.94, 7.66], [-0.0, 1.99, 7.44], [-9.71, 0.11, 7.33], [-0.0, 6.16, 9.36], [-0.01, 9.02, 9.48], [-9.71, 4.29, 9.59], [0.0, 2.42, 10.0], [1.94, 8.6, 11.68], [-9.71, 2.01, 11.99], [0.0, 6.72, 11.99], [1.94, 4.85, 12.31], [-7.77, 1.58, 14.04], [0.0, 4.42, 14.35], [1.94, 9.13, 14.35], [0.0, 7.25, 14.66], [-9.71, 3.99, 16.39], [1.94, 6.82, 16.7], [0.0, 2.11, 16.7], [-9.71, 0.23, 17.02], [-7.77, 6.39, 18.74], [-0.0, 9.22, 19.06], [-9.71, 4.51, 19.06], [0.0, 2.64, 19.37], [1.94, 8.8, 21.1], [-9.71, 2.21, 21.41], [-0.0, 6.92, 21.41], [1.94, 5.04, 21.73], [-7.77, 1.78, 23.45], [-0.0, 4.61, 23.77], [1.94, 9.32, 23.77], [0.0, 7.46, 24.11], [-9.7, 4.2, 25.76], [1.97, 7.01, 26.24], [0.02, 2.32, 26.11], [-9.7, 0.46, 26.44], [-7.82, 6.62, 28.32], [-7.73, 9.34, 28.42], [-9.69, 4.65, 28.35], [0.01, 2.84, 28.69], [-0.46, 5.26, 46.78], [-9.69, 4.08, 45.46], [-0.46, 5.26, 43.79], [-9.69, 4.08, 42.1], [-0.47, 5.26, 40.78], [-9.69, 4.08, 37.67], [-0.46, 5.26, 36.36], [-9.67, 4.09, 34.66], [-0.46, 5.27, 33.02], [-2.87, 6.42, 31.68], [-1.91, 8.79, 46.78], [0.51, 7.61, 45.46], [-1.92, 8.79, 43.79], [0.51, 7.62, 42.1], [-1.92, 8.8, 40.78], [0.51, 7.62, 37.67], [-1.92, 8.79, 36.36], [0.52, 7.62, 34.69], [-1.92, 8.78, 33.0], [-8.23, 0.52, 31.61], [-2.4, 0.55, 46.78], [-7.74, 8.79, 45.46], [-2.4, 0.55, 43.79], [-7.75, 8.79, 42.1], [-2.41, 0.55, 40.78], [-7.75, 8.79, 37.67], [-2.4, 0.55, 36.36], [-7.73, 8.8, 34.66], [-2.4, 0.56, 33.01], [-4.84, 1.7, 31.71], [-3.86, 4.08, 46.78], [-1.43, 2.91, 45.46], [-3.86, 4.08, 43.79], [-1.43, 2.91, 42.1], [-3.87, 4.09, 40.78], [-1.44, 2.91, 37.67], [-3.86, 4.08, 36.36], [-1.43, 2.9, 34.69], [-3.87, 4.07, 33.01], [-6.27, 5.26, 31.62], [-5.31, 7.61, 46.78], [-2.89, 6.44, 45.46], [-5.32, 7.61, 43.79], [-2.89, 6.44, 42.1], [-5.32, 7.62, 40.78], [-2.89, 6.44, 37.67], [-5.32, 7.62, 36.36], [-2.9, 6.43, 34.68], [-5.32, 7.61, 32.97], [-7.75, 8.82, 31.62], [-7.26, 2.9, 46.78], [-4.83, 1.73, 45.46], [-7.26, 2.91, 43.79], [-4.83, 1.73, 42.1], [-7.27, 2.91, 40.78], [-4.84, 1.73, 37.67], [-7.26, 2.91, 36.36], [-4.86, 1.73, 34.68], [-7.26, 2.89, 32.95], [-9.71, 4.12, 31.65], [-8.71, 6.44, 46.78], [-6.29, 5.26, 45.46], [-8.72, 6.44, 43.79], [-6.29, 5.26, 42.1], [-8.72, 6.44, 40.78], [-6.29, 5.26, 37.67], [-8.72, 6.44, 36.36], [-6.29, 5.25, 34.65], [-8.71, 6.46, 32.98], [0.51, 7.63, 31.71], [-10.66, 1.73, 46.78], [-8.23, 0.55, 45.46], [-10.66, 1.73, 43.79], [-8.23, 0.55, 42.1], [-10.66, 1.73, 40.78], [-8.23, 0.55, 37.67], [-10.66, 1.73, 36.36], [-8.25, 0.55, 34.65], [-10.66, 1.74, 32.97], [-1.45, 2.91, 31.73]], "relaxed_positions_A": [[-5.83, 3.78, 6.98], [-5.83, 6.94, 7.66], [-7.77, 1.99, 7.44], [-5.83, 0.11, 7.33], [-7.77, 6.16, 9.36], [-7.78, 9.02, 9.48], [-5.83, 4.29, 9.59], [-7.77, 2.42, 10.0], [-5.83, 8.6, 11.68], [-5.83, 2.01, 11.99], [-7.77, 6.72, 11.99], [-5.83, 4.85, 12.31], [-3.89, 1.58, 14.04], [-7.77, 4.42, 14.35], [-5.83, 9.13, 14.35], [-7.77, 7.25, 14.66], [-5.83, 3.99, 16.39], [-5.83, 6.82, 16.7], [-7.77, 2.11, 16.7], [-5.83, 0.23, 17.02], [-3.89, 6.39, 18.74], [-7.77, 9.22, 19.06], [-5.83, 4.51, 19.06], [-7.77, 2.64, 19.37], [-5.83, 8.8, 21.1], [-5.83, 2.21, 21.41], [-7.77, 6.92, 21.41], [-5.83, 5.04, 21.73], [-3.89, 1.78, 23.45], [-7.77, 4.61, 23.77], [-5.83, 9.32, 23.77], [-7.77, 7.46, 24.09], [-5.84, 4.22, 25.73], [-5.86, 7.07, 26.23], [-7.77, 2.34, 26.11], [-5.86, 0.47, 26.44], [-3.9, 6.68, 28.23], [-3.97, 9.38, 28.52], [-5.84, 4.77, 28.29], [-7.71, 2.87, 28.73], [-1.94, 3.78, 6.98], [-1.95, 6.94, 7.66], [-3.89, 1.99, 7.44], [-1.94, 0.11, 7.33], [-3.89, 6.16, 9.36], [-3.89, 9.02, 9.48], [-1.94, 4.29, 9.59], [-3.88, 2.42, 10.0], [-1.94, 8.6, 11.68], [-1.94, 2.01, 11.99], [-3.89, 6.72, 11.99], [-1.94, 4.85, 12.31], [0.0, 1.58, 14.04], [-3.89, 4.42, 14.35], [-1.94, 9.13, 14.35], [-3.89, 7.25, 14.66], [-1.94, 3.99, 16.39], [-1.94, 6.82, 16.7], [-3.89, 2.11, 16.7], [-1.94, 0.23, 17.02], [0.0, 6.39, 18.74], [-3.89, 9.22, 19.06], [-1.94, 4.51, 19.06], [-3.89, 2.64, 19.37], [-1.94, 8.8, 21.1], [-1.94, 2.21, 21.41], [-3.89, 6.92, 21.41], [-1.94, 5.04, 21.73], [0.0, 1.78, 23.45], [-3.89, 4.61, 23.77], [-1.94, 9.32, 23.77], [-3.89, 7.46, 24.08], [-1.94, 4.21, 25.71], [-1.97, 7.04, 26.22], [-3.9, 2.32, 26.12], [-1.92, 0.47, 26.43], [-0.02, 6.42, 28.44], [0.0, 8.92, 27.94], [-1.98, 4.67, 28.27], [-3.91, 2.96, 28.69], [-9.71, 3.78, 6.98], [1.94, 6.94, 7.66], [-0.0, 1.99, 7.44], [-9.71, 0.11, 7.33], [-0.0, 6.16, 9.36], [-0.01, 9.02, 9.48], [-9.71, 4.29, 9.59], [0.0, 2.42, 10.0], [1.94, 8.6, 11.68], [-9.71, 2.01, 11.99], [0.0, 6.72, 11.99], [1.94, 4.85, 12.31], [-7.77, 1.58, 14.04], [0.0, 4.42, 14.35], [1.94, 9.13, 14.35], [0.0, 7.25, 14.66], [-9.71, 3.99, 16.39], [1.94, 6.82, 16.7], [0.0, 2.11, 16.7], [-9.71, 0.23, 17.02], [-7.77, 6.39, 18.74], [0.0, 9.22, 19.06], [-9.71, 4.51, 19.06], [0.0, 2.64, 19.37], [1.94, 8.8, 21.1], [-9.71, 2.21, 21.41], [0.0, 6.92, 21.41], [1.94, 5.04, 21.73], [-7.77, 1.78, 23.45], [0.0, 4.61, 23.77], [1.94, 9.32, 23.77], [0.0, 7.45, 24.11], [-9.71, 4.21, 25.75], [1.97, 7.03, 26.26], [0.02, 2.32, 26.09], [-9.7, 0.45, 26.44], [-7.83, 6.61, 28.32], [-7.72, 9.34, 28.48], [-9.69, 4.63, 28.34], [0.01, 2.8, 28.67], [-0.45, 5.26, 46.83], [-9.68, 4.09, 45.5], [-0.46, 5.26, 43.83], [-9.69, 4.09, 42.14], [-0.46, 5.27, 40.82], [-9.69, 4.09, 37.72], [-0.46, 5.27, 36.4], [-9.68, 4.1, 34.7], [-0.46, 5.28, 33.03], [-2.88, 6.43, 31.7], [-1.91, 8.79, 46.83], [0.51, 7.62, 45.5], [-1.92, 8.79, 43.83], [0.51, 7.62, 42.14], [-1.92, 8.8, 40.82], [0.51, 7.62, 37.72], [-1.92, 8.8, 36.4], [0.52, 7.62, 34.71], [-1.92, 8.78, 33.03], [-8.23, 0.53, 31.64], [-2.4, 0.55, 46.83], [-7.74, 8.8, 45.5], [-2.4, 0.55, 43.83], [-7.74, 8.8, 42.14], [-2.41, 0.56, 40.82], [-7.75, 8.8, 37.72], [-2.4, 0.56, 36.4], [-7.74, 8.8, 34.69], [-2.4, 0.56, 33.04], [-4.84, 1.71, 31.73], [-3.85, 4.08, 46.83], [-1.43, 2.91, 45.5], [-3.86, 4.09, 43.83], [-1.43, 2.91, 42.14], [-3.86, 4.09, 40.82], [-1.43, 2.91, 37.72], [-3.86, 4.09, 36.4], [-1.43, 2.92, 34.72], [-3.87, 4.08, 33.03], [-6.27, 5.26, 31.65], [-5.31, 7.62, 46.83], [-2.89, 6.44, 45.5], [-5.32, 7.62, 43.83], [-2.89, 6.44, 42.14], [-5.32, 7.62, 40.82], [-2.89, 6.44, 37.72], [-5.32, 7.62, 36.4], [-2.89, 6.43, 34.71], [-5.32, 7.61, 33.01], [-7.75, 8.82, 31.64], [-7.25, 2.91, 46.83], [-4.83, 1.73, 45.5], [-7.26, 2.91, 43.83], [-4.83, 1.73, 42.14], [-7.26, 2.91, 40.82], [-4.83, 1.73, 37.72], [-7.26, 2.91, 36.4], [-4.84, 1.72, 34.72], [-7.27, 2.9, 32.99], [-9.71, 4.11, 31.67], [-8.71, 6.44, 46.83], [-6.28, 5.26, 45.5], [-8.72, 6.44, 43.83], [-6.29, 5.26, 42.14], [-8.72, 6.44, 40.82], [-6.29, 5.26, 37.72], [-8.72, 6.44, 36.4], [-6.3, 5.26, 34.69], [-8.7, 6.46, 32.99], [0.52, 7.63, 31.72], [-10.65, 1.73, 46.83], [-8.23, 0.55, 45.5], [-10.66, 1.73, 43.83], [-8.23, 0.55, 42.14], [-10.66, 1.73, 40.82], [-8.23, 0.56, 37.72], [-10.66, 1.73, 36.4], [-8.24, 0.55, 34.69], [-10.65, 1.74, 33.01], [-1.45, 2.92, 31.74]], "largest_force_eV_per_A": 0.064}, "notes_on_the_results": {"known_limit": "Against measurements of liquid metals on crystals with a gap, this method's works of separation did worse than predicting no change. They are those of ideal, clean faces, and can be many times the measured ones, above all on diamond, SiC and nitrides. ", "warnings": ["Alone, the slab of AgScSe₂ has rearranged, moving an atom of Ag by 2.3 Å. Its bare levels are that slab's, and the work is measured against it."]}, "run_times": ["structure search with the learned potential PET-MAD and D3 (200 atoms): 208 s on 16 vCPUs (AMD EPYC).", "r²SCAN+rVV10 potentials and edges of a bulk crystal in our DFT code (4 atoms): 3 s on 16 vCPUs (AMD EPYC).", "HSE06 band edges of a bulk crystal in our DFT code (4 atoms): 14 s on 16 vCPUs (AMD EPYC).", "r²SCAN+rVV10 relaxation of a slab in our DFT code, 3 runs (80 to 200 atoms): 51 to 1,521 s each on 16 vCPUs (AMD EPYC, Intel Xeon).", "r²SCAN+rVV10 single point of a slab in our DFT code (200 atoms): 1,006 s on 60 vCPUs (AMD EPYC).", "r²SCAN+rVV10 single point of a slab in our DFT code, 2 runs (80 to 120 atoms): 94 to 231 s each on 16 vCPUs (AMD EPYC)."]}